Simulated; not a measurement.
{"material": "P4₂/m La₂Pd₂O₅(110) on Pnma LaRhO₃(110)", "family": "junctions of semiconductors and insulators", "design": {"substrate": "LaRhO3", "film": "La2Pd2O5", "fit": 1}, "method": "One abrupt interface between two stoichiometric slabs in vacuum, at 0 K, with the film strained to the substrate. Indices are on the axes of each space group's standard setting. Each crystal was relaxed beforehand in r²SCAN+rVV10 in VASP. The learned potential PET-MAD ranked its faces and endings, and with D3 chose the arrangement, and but for magnetic metals and some other magnets set the film's thinning and inner displacements and each slab's far face, which DFT holds as they are. r²SCAN+rVV10 in our DFT code (PAW, 480 eV, dipole correction) relaxed up to 6 Å on each side of the interface, and the same atoms of each slab alone, for up to three pairs of endings. The values are those of the pair with the highest work of separation less the cost of its two cuts, which is the potential's less what the bare slabs gain in DFT. Band edges are those of the unstrained bulk crystals in HSE06, plus any spin–orbit shift from r²SCAN in VASP, lined up by the atoms' potentials in each slab's middle, and followed to the interface along any field there.", "check_against_measurements": {"summary": "The valence offsets were compared with published measurements on 103 pairs, whatever face was measured, and the conduction offsets on 40, many of them derived from measured gaps. They were 0.91 and 0.93 eV off (root mean square). Half of the valence offsets were within 0.38 eV, but 19 missed by over 1 eV, and the worst by 3.9 eV. Sorted afterwards, those with a face that is said to be made neutral by a partly filled plane, or with a warning of a field, did no better than predicting no change, and those with a gap of over 6 eV were about 1.2 eV off. The work and the dipole are unchecked. About a fifth of the library was added after this comparison: most of its magnets, ordered alloys and semimetals, every crystal of over 24 atoms, and those with Pr, Nd or a noble gas.", "properties": {"valence offset": {"bar": "missed, with a mean error in a change of 0.92 eV, against a bar of 0.35 and 1.76 for predicting no change", "least_change_taken_as_resolved": "0.95 eV"}, "conduction offset": {"bar": "missed, with a mean error in a change of 0.70 eV, against a bar of 0.35 and 1.42 for predicting no change", "least_change_taken_as_resolved": "0.95 eV"}}}, "warnings": ["Nothing tests how far the two crystals would react in time, or whether this interface could be grown. Other faces, endings or oxygen contents can give very different values."], "caution": "Some of these results are doubtful; see the notes after them.", "substrate": {"formula": "LaRhO3", "space_group": "Pnma", "lattice_lengths_A": [5.721, 7.881, 5.514], "face": "(110)", "cells_in_the_ending": 1, "outer_planes_before_relaxing": "Rh, LaO at 0.8 Å, O₄ at 1.2 Å, LaO at 1.5 Å (the cut goes through a plane of Rh₂, and leaves it partly filled, with Rh)", "on_the_relaxed_bare_face": "each element's outermost atom lies at a depth of 0.0 Å for Rh, 0.2 Å for O and 0.3 Å for La", "hse06_gap_eV": 2.15, "r2scan_rvv10_gap_without_spin_orbit_coupling_eV": 0.87, "spin_orbit_coupling_included": true, "bare_ionisation_energy_eV": 4.74, "bare_electron_affinity_eV": 2.59}, "film": {"formula": "La2Pd2O5", "space_group": "P4_2/m", "lattice_lengths_A": [6.678, 6.678, 5.611], "face": "(110)", "cells_in_the_ending": 1, "outer_planes_before_relaxing": "LaO₂, Pd at 0.5 Å, LaO₂ at 1.0 Å, Pd at 1.4 Å", "on_the_relaxed_bare_face": "each element's outermost atom lies at a depth of 0.0 Å for O, 0.1 Å for La and 0.4 Å for Pd", "note": "The lattice lengths are the unstrained crystal's, and the bare levels the strained film's.", "hse06_gap_eV": 2.86, "r2scan_rvv10_gap_without_spin_orbit_coupling_eV": 1.48, "spin_orbit_coupling_included": true, "bare_ionisation_energy_eV": 4.81, "bare_electron_affinity_eV": 1.95}, "fit": "1 cell of La₂Pd₂O₅(110) on 1 of LaRhO₃(110), with [001] along [001], in 53.7 Å² and 190 atoms; the film is strained by +3.1% and −1.7% in the plane and −0.4% along its normal", "values": {"valence_offset_eV": -0.76, "conduction_offset_eV": -0.05, "work_of_separation_J_per_m2": 2.12, "shortest_distance_across_A": 2.07, "interface_dipole_eV": -0.69, "alignment": "between types I and II, as the two conduction edges are nearly level"}, "standard_errors": {}, "definitions": {"valence_offset_eV": "The film's valence edge less the substrate's.", "conduction_offset_eV": "The film's conduction edge less the substrate's.", "work_of_separation_J_per_m2": "The energy to part the interface into two relaxed slabs, with the film still strained.", "shortest_distance_across_A": "The shortest distance between an atom of the substrate and one of the film.", "interface_dipole_eV": "How far joining raises the film's levels against the substrate's, from where a common vacuum level puts them."}, "search": ["the learned potential PET-MAD, with D3's dispersion, relaxed 32 placings of 2 pairs of endings, and has a work of separation of 2.26 J/m² for this one", "LaRhO₃ ends, before relaxing and in one cell of its face, in Rh, LaO at 0.8 Å, O₄ at 1.2 Å, LaO at 1.5 Å (the cut goes through a plane of Rh₂, and leaves it partly filled, with Rh)", "La₂Pd₂O₅ ends, before relaxing and in one cell of its face, in LaO₂, Pd at 0.5 Å, LaO₂ at 1.0 Å, Pd at 1.4 Å"], "other_endings": ["in the same DFT with La₂Pd₂O₅ ending in La, O₂ at 1.1 Å, Pd at 1.6 Å, LaO₂ at 2.1 Å, which ranks 0.31 J/m² behind: valence offset −0.36 eV, conduction offset +0.35 eV, dipole −2.08 eV and work of separation 1.76 J/m², with a bare ionisation energy of 3.02 eV for La₂Pd₂O₅ and O–Rh nearest across (its joined cell's furthest atom, of La, moved 0.48 Å)"], "bonding": "shortest distance across 2.07 Å (O–Rh, the film's atom first); contacts within 1.17 times their covalent radii and 0.7 Å of both atoms' shortest: O–Rh 5.6 per nm² at 2.07–2.15 Å, La–O 11.2 per nm² at 2.32–3.05 Å, O–La 3.7 per nm² at 2.65–2.86 Å, Pd–La 1.9 per nm² at 3.46 Å", "structure": {"cell_A": [[5.514, 0.0, 0.0], [0.0, 9.739, 0.0], [0.0, 0.0, 60.48]], "symbols": "Rh O La O O O O La O Rh Rh O La O O O O La O Rh Rh O La O O O O La O Rh Rh O La O O O O La O Rh Rh O La O O O O La O Rh Rh O La O O O O La O Rh Rh O La O O O O La O Rh Rh O La O O O O La O Rh Rh O La O O O O La O Rh Rh O La O O O O La O Rh O O La Pd O O La Pd O O Pd La O O Pd La O O O O La Pd O O La Pd O O Pd La O O Pd La O O O O La Pd O O La Pd O O Pd La O O Pd La O O O O La Pd O O La Pd O O Pd La O O Pd La O O O O La Pd O O La Pd O O Pd La O O Pd La O O", "substrate_atoms": 100, "positions_from_the_learned_potential_A": [[0.21, 6.91, 7.56], [1.54, 5.68, 7.57], [5.51, 3.32, 7.95], [0.37, 8.79, 7.73], [1.34, 1.52, 8.16], [4.05, 1.09, 8.17], [3.32, 3.77, 8.21], [2.81, 8.91, 8.35], [4.05, 6.74, 8.45], [2.7, 5.4, 9.17], [0.07, 0.42, 9.19], [1.06, 4.32, 9.85], [2.74, 2.34, 10.04], [2.1, 7.17, 10.15], [1.75, 0.13, 10.37], [4.41, 8.94, 10.4], [5.1, 2.09, 10.36], [5.36, 6.79, 10.63], [3.85, 4.76, 10.81], [0.02, 3.71, 11.51], [2.74, 8.56, 11.52], [1.68, 2.71, 12.2], [0.08, 0.63, 12.39], [0.54, 5.37, 12.56], [1.08, 8.22, 12.67], [3.83, 7.25, 12.67], [3.29, 0.35, 12.77], [2.84, 5.09, 12.95], [4.44, 3.01, 13.13], [2.76, 2.02, 13.82], [0.0, 6.89, 13.82], [1.08, 1.03, 14.52], [2.67, 8.69, 14.7], [2.22, 3.69, 14.88], [1.68, 6.54, 14.98], [4.44, 5.57, 14.98], [4.98, 8.41, 15.09], [5.43, 3.41, 15.26], [3.83, 1.33, 15.44], [0.0, 0.34, 16.14], [2.76, 5.21, 16.14], [1.68, 9.09, 16.84], [0.08, 7.01, 17.02], [0.54, 2.01, 17.19], [1.08, 4.86, 17.3], [3.83, 3.89, 17.3], [3.29, 6.73, 17.4], [2.84, 1.73, 17.58], [4.44, 9.39, 17.76], [2.76, 8.4, 18.45], [0.0, 3.53, 18.45], [1.08, 7.41, 19.15], [2.67, 5.33, 19.33], [2.22, 0.33, 19.51], [1.68, 3.17, 19.61], [4.44, 2.21, 19.61], [4.98, 5.05, 19.72], [5.43, 0.05, 19.89], [3.83, 7.71, 20.07], [0.0, 6.72, 20.77], [2.76, 1.85, 20.77], [1.68, 5.73, 21.47], [0.08, 3.65, 21.65], [0.54, 8.39, 21.82], [1.08, 1.49, 21.93], [3.83, 0.53, 21.93], [3.29, 3.37, 22.03], [2.84, 8.11, 22.21], [4.44, 6.03, 22.39], [2.76, 5.04, 23.08], [0.0, 0.17, 23.08], [1.08, 4.05, 23.78], [2.67, 1.97, 23.96], [2.22, 6.71, 24.14], [1.68, 9.55, 24.24], [4.44, 8.59, 24.24], [4.96, 1.57, 24.44], [5.42, 6.45, 24.52], [3.87, 4.31, 24.62], [5.5, 3.3, 25.34], [2.75, 8.27, 25.38], [1.62, 2.32, 26.13], [0.03, 0.25, 26.61], [0.43, 4.95, 26.48], [1.09, 7.91, 26.5], [3.82, 6.95, 26.48], [3.19, 0.01, 26.77], [2.75, 4.82, 26.63], [4.4, 2.67, 26.9], [2.76, 1.75, 27.76], [5.46, 6.65, 27.65], [1.29, 0.93, 28.83], [2.65, 8.29, 28.64], [2.24, 3.5, 28.74], [1.76, 6.15, 28.47], [4.28, 5.29, 28.54], [5.03, 8.36, 28.6], [5.42, 3.3, 28.79], [4.02, 1.25, 29.33], [2.8, 5.15, 29.87], [3.97, 5.19, 52.92], [1.08, 5.19, 52.91], [2.53, 0.11, 52.77], [5.28, 6.63, 52.5], [1.13, 8.15, 52.11], [3.92, 8.16, 52.1], [5.29, 3.45, 51.96], [2.53, 4.9, 51.59], [1.17, 1.32, 51.44], [3.9, 1.32, 51.44], [2.53, 7.62, 50.72], [5.29, 9.34, 50.42], [3.9, 4.31, 50.17], [1.16, 4.31, 50.17], [5.29, 5.77, 49.77], [2.53, 2.16, 49.53], [1.12, 7.23, 49.32], [3.95, 7.23, 49.31], [3.93, 0.4, 48.4], [1.13, 0.4, 48.4], [2.53, 5.43, 48.23], [5.29, 1.81, 47.86], [1.19, 3.25, 47.48], [3.88, 3.25, 47.48], [5.29, 8.01, 47.25], [2.53, 9.71, 46.97], [1.15, 6.22, 46.52], [3.92, 6.22, 46.52], [2.53, 2.73, 46.06], [5.29, 4.43, 45.78], [3.88, 9.2, 45.55], [1.19, 9.2, 45.55], [5.29, 0.9, 45.17], [2.53, 7.0, 44.76], [1.11, 2.34, 44.65], [3.95, 2.34, 44.65], [3.95, 5.24, 43.68], [1.11, 5.24, 43.68], [2.53, 0.58, 43.57], [5.29, 6.68, 43.16], [1.19, 8.12, 42.78], [3.88, 8.12, 42.78], [5.29, 3.14, 42.55], [2.53, 4.84, 42.27], [1.15, 1.35, 41.81], [3.92, 1.35, 41.81], [2.53, 7.6, 41.36], [5.29, 9.3, 41.07], [3.88, 4.33, 40.85], [1.19, 4.33, 40.85], [5.29, 5.77, 40.47], [2.53, 2.13, 40.06], [1.11, 7.21, 39.94], [3.95, 7.21, 39.94], [3.95, 0.37, 38.98], [1.11, 0.38, 38.98], [2.53, 5.45, 38.86], [5.29, 1.81, 38.45], [1.19, 3.25, 38.07], [3.88, 3.25, 38.07], [5.29, 8.01, 37.84], [2.53, 9.71, 37.56], [1.15, 6.22, 37.11], [3.92, 6.22, 37.11], [2.53, 2.73, 36.65], [5.29, 4.43, 36.37], [3.88, 9.2, 36.14], [1.19, 9.2, 36.14], [5.29, 0.9, 35.76], [2.54, 6.99, 35.37], [1.12, 2.33, 35.22], [3.95, 2.33, 35.23], [3.99, 5.19, 34.26], [1.16, 5.23, 34.22], [2.49, 0.49, 34.16], [5.3, 6.7, 33.79], [1.11, 8.22, 33.46], [3.91, 8.13, 33.39], [5.27, 3.05, 33.24], [2.6, 4.82, 32.84], [1.02, 1.24, 32.31], [3.86, 1.33, 32.43], [2.44, 7.6, 32.1], [5.18, 9.23, 31.43], [3.99, 4.23, 31.34], [1.34, 4.53, 31.27], [5.32, 5.82, 31.1], [2.49, 2.15, 30.78], [0.99, 7.41, 30.8], [3.62, 6.86, 30.67]], "relaxed_positions_A": [[0.21, 6.91, 7.56], [1.54, 5.68, 7.57], [5.51, 3.32, 7.95], [0.37, 8.79, 7.73], [1.34, 1.52, 8.16], [4.05, 1.09, 8.17], [3.32, 3.77, 8.21], [2.81, 8.91, 8.35], [4.05, 6.74, 8.45], [2.7, 5.4, 9.17], [0.07, 0.42, 9.19], [1.06, 4.32, 9.85], [2.74, 2.34, 10.04], [2.1, 7.17, 10.15], [1.75, 0.13, 10.37], [4.41, 8.94, 10.4], [5.1, 2.09, 10.36], [5.36, 6.79, 10.63], [3.85, 4.76, 10.81], [0.02, 3.71, 11.51], [2.74, 8.56, 11.52], [1.68, 2.71, 12.2], [0.08, 0.63, 12.39], [0.54, 5.37, 12.56], [1.08, 8.22, 12.67], [3.83, 7.25, 12.67], [3.29, 0.35, 12.77], [2.84, 5.09, 12.95], [4.44, 3.01, 13.13], [2.76, 2.02, 13.82], [0.0, 6.89, 13.82], [1.08, 1.03, 14.52], [2.67, 8.69, 14.7], [2.22, 3.69, 14.88], [1.68, 6.54, 14.98], [4.44, 5.57, 14.98], [4.98, 8.41, 15.09], [5.43, 3.41, 15.26], [3.83, 1.33, 15.44], [0.0, 0.34, 16.14], [2.76, 5.21, 16.14], [1.68, 9.09, 16.84], [0.08, 7.01, 17.02], [0.54, 2.01, 17.19], [1.08, 4.86, 17.3], [3.83, 3.89, 17.3], [3.29, 6.73, 17.4], [2.84, 1.73, 17.58], [4.44, 9.39, 17.76], [2.76, 8.4, 18.45], [0.0, 3.53, 18.45], [1.08, 7.41, 19.15], [2.67, 5.33, 19.33], [2.22, 0.33, 19.51], [1.68, 3.17, 19.61], [4.44, 2.21, 19.61], [4.98, 5.05, 19.72], [5.43, 0.05, 19.89], [3.83, 7.71, 20.07], [0.0, 6.72, 20.77], [2.76, 1.85, 20.77], [1.68, 5.73, 21.47], [0.08, 3.65, 21.65], [0.54, 8.39, 21.82], [1.08, 1.49, 21.93], [3.83, 0.53, 21.93], [3.29, 3.37, 22.03], [2.84, 8.11, 22.21], [4.44, 6.03, 22.39], [2.76, 5.04, 23.08], [0.0, 0.17, 23.08], [1.08, 4.05, 23.78], [2.67, 1.97, 23.96], [2.22, 6.71, 24.14], [1.68, 9.55, 24.24], [4.44, 8.59, 24.24], [4.97, 1.58, 24.42], [5.42, 6.45, 24.51], [3.87, 4.31, 24.62], [5.5, 3.31, 25.34], [2.74, 8.27, 25.38], [1.6, 2.31, 26.16], [0.02, 0.23, 26.55], [0.41, 4.95, 26.48], [1.09, 7.9, 26.5], [3.82, 6.95, 26.49], [3.18, 0.01, 26.77], [2.75, 4.82, 26.62], [4.37, 2.66, 26.89], [2.75, 1.73, 27.79], [5.45, 6.65, 27.66], [1.3, 0.9, 28.92], [2.65, 8.26, 28.62], [2.25, 3.5, 28.73], [1.75, 6.12, 28.47], [4.28, 5.3, 28.55], [5.04, 8.38, 28.62], [5.43, 3.31, 28.76], [4.05, 1.2, 29.35], [2.81, 5.16, 29.87], [4.0, 5.2, 52.91], [1.12, 5.2, 52.91], [2.56, 0.11, 52.77], [5.31, 6.64, 52.5], [1.16, 8.16, 52.1], [3.96, 8.16, 52.1], [5.32, 3.46, 51.95], [2.56, 4.9, 51.59], [1.2, 1.33, 51.44], [3.93, 1.33, 51.44], [2.56, 7.63, 50.71], [5.32, 9.34, 50.41], [3.93, 4.31, 50.17], [1.19, 4.31, 50.17], [5.32, 5.78, 49.77], [2.56, 2.16, 49.53], [1.15, 7.23, 49.31], [3.98, 7.24, 49.31], [3.96, 0.41, 48.4], [1.16, 0.41, 48.4], [2.56, 5.44, 48.23], [5.32, 1.82, 47.86], [1.22, 3.26, 47.48], [3.91, 3.25, 47.48], [5.32, 8.02, 47.25], [2.57, 9.72, 46.97], [1.18, 6.23, 46.52], [3.95, 6.23, 46.51], [2.56, 2.74, 46.06], [5.32, 4.44, 45.77], [3.91, 9.2, 45.55], [1.22, 9.21, 45.55], [5.32, 0.9, 45.17], [2.56, 7.01, 44.76], [1.14, 2.34, 44.65], [3.98, 2.34, 44.65], [3.98, 5.25, 43.68], [1.14, 5.25, 43.68], [2.56, 0.58, 43.56], [5.32, 6.69, 43.15], [1.22, 8.13, 42.77], [3.91, 8.12, 42.77], [5.32, 3.15, 42.54], [2.57, 4.85, 42.26], [1.18, 1.36, 41.81], [3.95, 1.36, 41.81], [2.56, 7.61, 41.36], [5.32, 9.31, 41.07], [3.91, 4.34, 40.84], [1.22, 4.34, 40.84], [5.32, 5.77, 40.46], [2.56, 2.14, 40.06], [1.14, 7.21, 39.94], [3.98, 7.21, 39.94], [3.98, 0.38, 38.97], [1.14, 0.38, 38.97], [2.56, 5.45, 38.86], [5.32, 1.82, 38.45], [1.22, 3.26, 38.07], [3.91, 3.25, 38.07], [5.32, 8.02, 37.84], [2.57, 9.72, 37.56], [1.18, 6.23, 37.11], [3.95, 6.23, 37.11], [2.56, 2.74, 36.65], [5.32, 4.44, 36.36], [3.91, 9.2, 36.14], [1.22, 9.21, 36.14], [5.32, 0.9, 35.76], [2.57, 6.99, 35.35], [1.15, 2.33, 35.21], [3.98, 2.33, 35.23], [4.01, 5.19, 34.27], [1.18, 5.22, 34.23], [2.53, 0.48, 34.11], [5.33, 6.7, 33.77], [1.17, 8.2, 33.5], [3.93, 8.12, 33.39], [5.3, 3.05, 33.22], [2.62, 4.83, 32.84], [1.06, 1.27, 32.27], [3.91, 1.32, 32.4], [2.46, 7.61, 32.1], [5.23, 9.32, 31.16], [4.03, 4.24, 31.36], [1.33, 4.53, 31.28], [5.33, 5.85, 31.1], [2.53, 2.19, 30.8], [1.0, 7.44, 30.8], [3.63, 6.89, 30.66]], "largest_force_eV_per_A": 0.064}, "notes_on_the_results": {"warnings": ["LaRhO₃'s bare levels, and so the dipole, are those of its partly filled plane, and may be far from a real surface's. So may the line-up, where the crystals hardly bond."]}, "run_times": ["structure search with the learned potential PET-MAD and D3 (190 atoms): 590 s on 16 vCPUs (AMD EPYC).", "r²SCAN+rVV10 potentials and edges of a bulk crystal in our DFT code, 2 runs (18 to 20 atoms): 6 to 8 s each on 16 vCPUs (AMD EPYC).", "HSE06 band edges of a bulk crystal in our DFT code (20 atoms): 7 s on 60 vCPUs (AMD EPYC).", "HSE06 band edges of a bulk crystal in our DFT code (18 atoms): 20 s on 16 vCPUs (Intel Xeon).", "r²SCAN+rVV10 relaxation of a slab in our DFT code, 5 runs (90 to 190 atoms): 229 to 1,779 s each on 16 vCPUs (Intel Xeon).", "r²SCAN+rVV10 single point of a slab in our DFT code, 5 runs (90 to 190 atoms): 63 to 523 s each on 16 vCPUs (Intel Xeon)."]}